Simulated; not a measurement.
{"material": "amorphous Si₄₅Ta₄₃Y₁₂ oxide", "family": "silicate, aluminate and oxynitride glasses", "design": {"Al": 0, "Mg": 0, "Sr": 0, "La": 0, "Y": 12, "Sc": 0, "Ta": 43, "Ti": 0, "nitrogen": 0}, "nominal_atomic_percent": {"Si": 14.26, "Ta": 13.63, "Y": 3.8, "O": 68.3}, "method": "One small cell of this glass, which a learned potential quenched from the melt. r²SCAN in the DFT code relaxed the atoms without spin, in a cell whose volume the potential had set, and HSE06 was run on the result. A gap lies between a cell's highest filled and lowest empty levels at Γ, so tail and defect states count. The formation energy is from the elements' crystals and O₂ and N₂ molecules, with no correction. The quench is many orders of magnitude faster than any real melt's, and the glass has no hydrogen or pores, so a deposited film may be denser or lighter. This composition may crystallise or unmix when it is really melted.", "check_against_measurements": "None of these values has been checked against measurements.", "atoms_in_the_cell": {"O": 54, "Si": 11, "Ta": 11, "Y": 3}, "shows_crystalline_order": false, "formation_energy_ev_per_atom": -3.007, "r2scan_gap_ev": 4.091, "hse06_gap_ev": 5.172, "relaxation": {"converged": true, "steps": 9, "energy_change_ev": -0.287, "largest_force_left_ev_per_angstrom": 0.03}, "structure_from_the_learned_potential": {"cubic_cell_side_angstrom": 10.591, "positions_angstrom": {"O": [[7.41, 2.945, 0.518], [9.347, 9.411, 4.492], [0.261, 5.384, 1.737], [7.845, 0.443, 6.266], [4.392, 3.914, 4.736], [6.474, 8.141, 9.098], [3.99, 0.758, 1.216], [5.692, 4.098, 2.411], [9.879, 7.691, 0.716], [3.997, 5.794, 9.265], [4.684, 3.042, 10.055], [0.762, 9.162, 6.273], [3.267, 3.327, 2.098], [7.064, 7.747, 3.808], [0.646, 2.379, 3.979], [2.309, 3.794, 9.937], [6.171, 1.162, 2.545], [1.283, 1.934, 1.005], [6.848, 3.676, 5.754], [9.491, 3.548, 5.627], [8.622, 8.215, 6.489], [2.9, 9.133, 8.212], [4.696, 6.677, 3.28], [2.108, 9.307, 0.107], [1.418, 7.734, 2.331], [1.474, 6.225, 9.972], [1.368, 3.235, 6.458], [4.21, 10.156, 3.589], [8.919, 1.836, 2.331], [8.058, 4.035, 3.514], [9.502, 10.016, 8.306], [8.241, 5.86, 5.583], [7.371, 10.448, 9.92], [2.826, 0.954, 9.453], [2.151, 5.5, 3.598], [9.451, 6.452, 8.916], [9.916, 10.338, 0.319], [3.623, 8.265, 5.295], [9.11, 1.766, 9.435], [0.562, 10.281, 2.632], [10.435, 1.128, 6.106], [5.486, 1.508, 5.631], [10.25, 6.7, 3.935], [6.413, 5.63, 10.287], [5.752, 10.519, 7.795], [3.537, 5.739, 1.095], [2.895, 0.627, 6.372], [4.7, 3.309, 7.323], [5.975, 9.43, 5.433], [4.694, 9.604, 9.991], [7.402, 3.658, 8.663], [5.932, 5.623, 7.524], [9.527, 4.195, 10.299], [5.504, 9.06, 1.949]], "Si": [[3.127, 9.953, 9.602], [4.997, 0.041, 2.255], [5.344, 3.137, 5.825], [6.249, 0.21, 6.246], [6.137, 9.709, 9.149], [8.395, 3.15, 9.827], [0.899, 6.293, 2.923], [0.213, 2.623, 5.56], [2.803, 5.335, 10.261], [8.972, 0.166, 9.648], [8.174, 4.293, 5.111]], "Ta": [[3.197, 2.361, 0.514], [8.72, 7.616, 4.636], [5.128, 8.459, 3.976], [0.572, 9.032, 1.176], [10.273, 5.959, 10.499], [3.947, 4.866, 3.095], [2.586, 9.427, 6.372], [0.138, 1.505, 2.401], [7.092, 2.837, 2.322], [5.642, 4.499, 8.975], [9.537, 10.078, 6.358]], "Y": [[7.68, 6.755, 7.831], [2.771, 2.381, 7.705], [5.187, 7.247, 0.346]]}}, "structure_relaxed_by_dft": {"cubic_cell_side_angstrom": 10.591, "positions_angstrom": {"O": [[7.385, 3.016, 0.516], [9.267, 9.38, 4.467], [0.273, 5.396, 1.753], [7.833, 0.471, 6.234], [4.375, 3.919, 4.729], [6.463, 8.126, 9.071], [4.073, 0.788, 1.239], [5.69, 4.096, 2.413], [9.952, 7.673, 0.728], [4.04, 5.782, 9.287], [4.665, 3.07, 10.076], [0.733, 9.153, 6.245], [3.256, 3.338, 2.093], [7.024, 7.685, 3.822], [0.651, 2.46, 3.966], [2.303, 3.79, 9.927], [6.225, 1.202, 2.619], [1.283, 1.95, 0.998], [6.834, 3.618, 5.718], [9.481, 3.54, 5.68], [8.574, 8.212, 6.486], [2.857, 9.066, 8.265], [4.66, 6.697, 3.236], [2.162, 9.278, 0.166], [1.392, 7.75, 2.378], [1.516, 6.229, 9.936], [1.363, 3.221, 6.473], [4.229, 10.195, 3.609], [8.964, 1.874, 2.24], [8.105, 4.034, 3.521], [9.436, 10.046, 8.248], [8.214, 5.832, 5.626], [7.352, 10.446, 9.892], [2.839, 0.927, 9.465], [2.152, 5.501, 3.6], [9.444, 6.479, 8.984], [9.942, 10.268, 0.239], [3.619, 8.322, 5.267], [9.101, 1.758, 9.478], [0.493, 10.309, 2.633], [10.427, 1.111, 6.004], [5.428, 1.497, 5.629], [10.216, 6.688, 3.947], [6.477, 5.646, 10.224], [5.745, 10.483, 7.756], [3.52, 5.716, 1.105], [2.813, 0.579, 6.454], [4.688, 3.303, 7.323], [6.014, 9.451, 5.382], [4.697, 9.586, 9.983], [7.445, 3.685, 8.667], [5.926, 5.593, 7.488], [9.587, 4.172, 10.31], [5.582, 9.109, 1.995]], "Si": [[3.123, 9.933, 9.621], [5.059, 0.082, 2.298], [5.316, 3.126, 5.821], [6.244, 0.222, 6.22], [6.13, 9.696, 9.121], [8.42, 3.167, 9.847], [0.872, 6.294, 2.952], [0.214, 2.633, 5.556], [2.827, 5.312, 10.253], [8.958, 0.151, 9.628], [8.172, 4.282, 5.126]], "Ta": [[3.216, 2.358, 0.522], [8.671, 7.586, 4.656], [5.118, 8.476, 3.979], [0.584, 9.033, 1.198], [10.335, 5.937, 10.49], [3.925, 4.887, 3.098], [2.543, 9.392, 6.43], [0.156, 1.553, 2.405], [7.111, 2.886, 2.329], [5.667, 4.509, 8.924], [9.5, 10.088, 6.299]], "Y": [[7.705, 6.732, 7.844], [2.748, 2.414, 7.772], [5.221, 7.181, 0.307]]}}, "run_times": ["a learned potential's quench at 7 K/ps in LAMMPS, 4 melts to a run, 4 runs (400 to 401 atoms): 2,789 to 3,239 s each on 4 vCPUs (AMD EPYC, Intel Xeon).", "a learned potential's quench of 6 small cells in LAMMPS (79 atoms): 164 s on 4 vCPUs (AMD EPYC).", "r²SCAN relaxation, 6 runs (79 to 82 atoms): 40 to 211 s each on 16 vCPUs (AMD EPYC, Intel Xeon).", "r²SCAN single point, 6 runs (79 to 82 atoms): 8 to 11 s each on 16 vCPUs (Intel Xeon).", "HSE06 single point, 6 runs (79 to 82 atoms): 23 to 41 s each on 16 vCPUs (Intel Xeon)."]}